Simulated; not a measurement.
{"formula": "PbCr5S8", "space_group": "C2/m", "property": "Bader charges", "method": {"name": "r²SCAN, with Bader's analysis of the density", "program": "our DFT code", "known_error": "In our tests on over 100 crystals, our DFT code's and VASP's mean charges of an element differed by 0.01 e in the median, and by about 0.3 e at most, in perchlorates, where our DFT code's match a calculation with all the electrons."}, "notes": ["Sites are numbered by element in the order of the structure's list, and are given only where an element's atoms differ by 0.05 e or more.", "A Bader charge is not an oxidation state: in a salt it's usually smaller, and in an alloy it also counts how the atoms share the space.", "Our own script averages the atoms' charges, and gives any maximum of the density on a bond between two like atoms of a non-metal or metalloid to those atoms.", "Electrons between the atoms, as in an electride, count as an atom's unless the density has a maximum there.", "The values leave out spin–orbit coupling.", "The remaining notes are on the crystal's structure and ground state.", "Without a U, r²SCAN can turn an insulating sulfide or selenide with moments into a metal, as r²SCAN did GaV₄S₈ in our tests, though most such metals had no gap in HSE06 either.", "r²SCAN can give a metal moments that are too large, or that the real one lacks, and can choose the wrong order.", "r²SCAN's large moments on Cr made several metals' volumes over 5% too large in our tests."], "caution": "The crystal's structure or ground state is in some doubt; see the notes after the results.", "structure": {"cell": {"a": 17.903, "b": 3.469, "c": 8.793, "beta": 105.27}, "sites": [["Pb", "2a", 0, 0, 0], ["Cr", "2c", 0, 0, 0.5], ["Cr", "4i", 0.2954, 0, 0.1678], ["Cr", "4i", 0.3387, 0, 0.5176], ["S", "4i", 0.0877, 0, 0.3356], ["S", "4i", 0.1707, 0, 0.9841], ["S", "4i", 0.2396, 0, 0.6591], ["S", "4i", 0.4238, 0, 0.3503]], "relaxed_in": "r²SCAN", "starting_structure": "a guess, made by putting other elements into another crystal's structure, and relaxing or resizing it with learned potentials"}, "values": {"mean_charges_e": {"Pb": 0.76, "Cr": 1.39, "S": -0.96}, "charges_of_unlike_sites_e": {"S1": -0.92, "S2": -0.9, "S3": -1.06, "S4": -0.97}, "mean_basin_volumes_Å3": {"Pb": 30.9, "Cr": 9.5, "S": 23.1}}, "ground_state": {"method": "r²SCAN", "program": "our DFT code", "energy_above_hull_meV_per_atom": 0, "magnetic_order": "antiferromagnetic", "kind_of_order_is_decided_in_this_method": false}, "notes_on_the_results": {"notes": ["The remaining notes are on the crystal's structure and ground state.", "The magnetic order is undecided, since the lowest states are too close to rank with confidence."]}, "run_times": {"this_property": ["Our DFT code, r²SCAN single point with Bader charges (28 atoms, 240 k-points, spin-polarised): 1.7 min on 16 vCPUs (Intel Xeon)."]}}